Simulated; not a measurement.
{"material": "P6/mmm TiB₂(10-12) on Fm-3m NiO(100)", "family": "metals on semiconductors and insulators", "design": {"substrate": "NiO", "film": "TiB2", "fit": 1}, "method": "One abrupt interface between two stoichiometric slabs in vacuum, at 0 K, with the film strained to the substrate. Indices are on the axes of each space group's standard setting. Each crystal was relaxed beforehand in r²SCAN+rVV10 in VASP. The learned potential PET-MAD ranked its faces and endings, and with D3 chose the arrangement, and but for magnetic metals and some other magnets set the film's thinning and inner displacements and each slab's far face, which DFT holds as they are. r²SCAN+rVV10 in our DFT code (PAW, 480 eV, dipole correction) relaxed up to 6 Å on each side of the interface, and the same atoms of each slab alone, for up to three pairs of endings. The values are those of the pair with the highest work of separation less the cost of its two cuts, which is the potential's less what the bare slabs gain in DFT. Band edges are those of the unstrained bulk crystals in HSE06, plus any spin–orbit shift from r²SCAN in VASP, lined up by the atoms' potentials in each slab's middle, and followed to the interface along any field there.", "check_against_measurements": {"summary": "The barriers were compared with published measurements on 249 pairs, whatever face was measured and with a pair's two barriers related by its measured gap, and were 0.45 eV off for electrons and 0.53 for holes (root mean square), with the largest misses on wide gaps. Their differences between two substrates under one metal beat predicting none, though for electrons only narrowly without the gaps of over 5 eV, but those between two metals on one substrate didn't: they were 0.44 eV off against 0.38, though 70% of those measured at 0.2 eV or more had the right sign. The works were compared with those of 62 pairs, mostly from liquid drops on ceramics or glass and then raised by 28% (the median by which the solid metals' calculated surface energies exceed their liquids' measured surface tensions), and were 0.76 J/m² too high on average, most of all on nitrides, SiC and diamond, and their differences were worse than predicting none (1.04 against 0.54 J/m²). The dipole is unchecked. Where two metals' barriers were calculated to differ by 0.65 eV or more, the measured difference was typically a third of that, so a ranking of metals is the calculation's, and may not hold in real contacts. The 25 electron barriers that were calculated at 0.6 eV or less, with 1.5 eV or more for holes, were 0.5 eV too low on average. About a fifth of the library was added after this comparison: most of its magnets, ordered alloys and semimetals, every crystal of over 24 atoms, and those with Pr, Nd or a noble gas. Eleven electron barriers with those metals, seven of them Cr's, were then 0.77 eV off, or 0.43 without Cr on BN, which was 2.2 eV too low. Three more were stopped unfinished.", "properties": {"electron barrier": {"bar": "missed, with an error in a change of substrate of 0.63 eV, against a bar of 0.40 and 1.31 for predicting no change", "least_change_taken_as_resolved": "0.65 eV"}, "hole barrier": {"bar": "missed, with an error in a change of substrate of 0.80 eV, against a bar of 0.40 and 1.71 for predicting no change", "least_change_taken_as_resolved": "0.8 eV"}}, "failed": {"a barrier's change between two metals on one substrate": "an error of 0.44 eV, against a bar of 0.40 and 0.38 for predicting no change", "work of separation": "an error in a change of 1.04 J/m², against a bar of 0.45 and 0.54 for predicting no change"}}, "known_limit": "Against measurements of liquid metals on crystals with a gap, this method's works of separation did worse than predicting no change. They are those of ideal, clean faces, and can be many times the measured ones, above all on diamond, SiC and nitrides. Our DFT code often warns that a k-mesh, which is shifted off Γ, lacks the crystal's symmetry. For 107 bulk crystals with that warning, the HSE06 gaps were within 0.1 eV of VASP's. Its effect on the slabs is untested.", "warnings": ["HSE06 can miss a magnet's gap by over 1 eV. It makes those of iron(III)'s and chromium(III)'s oxides too wide, and those of manganese(II)'s compounds too narrow.", "Nothing tests how far the two crystals would react in time, or whether this interface could be grown. Other faces, endings or oxygen contents can give very different values."], "substrate": {"formula": "NiO", "space_group": "Fm-3m", "lattice_lengths_A": [4.149, 4.149, 4.149], "face": "(100)", "cells_in_the_ending": 1, "outer_planes_before_relaxing": "Ni₂O₂, Ni₂O₂ at 2.1 Å", "on_the_relaxed_bare_face": "each element's outermost atom lies at a depth of 0.0 Å for O and 0.0 Å for Ni", "space_group_note": "The group is that without the spins. The cell was relaxed in a magnetic order of lower symmetry.", "hse06_gap_eV": 4.63, "r2scan_rvv10_gap_without_spin_orbit_coupling_eV": 2.4, "spin_orbit_coupling_included": false, "bare_ionisation_energy_eV": 6.07, "bare_electron_affinity_eV": 1.44}, "film": {"formula": "TiB2", "space_group": "P6/mmm", "lattice_lengths_A": [3.026, 3.026, 3.219], "face": "(10-12)", "cells_in_the_ending": 1, "outer_planes_before_relaxing": "Ti, B at 0.5 Å, B at 0.9 Å, Ti at 1.4 Å", "on_the_relaxed_bare_face": "each element's outermost atom lies at a depth of 0.0 Å for Ti and 0.4 Å for B", "note": "The lattice lengths are the unstrained crystal's, and the bare levels the strained film's.", "bare_work_function_eV": 3.36}, "fit": "1 cell of TiB₂(10-12) on 1 of NiO(100), with [1-210] along [011], in 17.2 Å² and 60 atoms; the film is strained by −3.0% and −4.7% in the plane and +0.7% along its normal", "values": {"electron_barrier_eV": 2.33, "hole_barrier_eV": 2.3, "work_of_separation_J_per_m2": 3.1, "shortest_distance_across_A": 1.92, "interface_dipole_eV": -0.4}, "standard_errors": {}, "definitions": {"electron_barrier_eV": "The substrate's conduction edge less the Fermi level.", "hole_barrier_eV": "The Fermi level less the substrate's valence edge.", "work_of_separation_J_per_m2": "The energy to part the interface into two relaxed slabs, with the film still strained.", "shortest_distance_across_A": "The shortest distance between an atom of the substrate and one of the film.", "interface_dipole_eV": "How far joining raises the film's levels against the substrate's, from where a common vacuum level puts them."}, "search": ["the learned potential PET-MAD, with D3's dispersion, relaxed 32 placings of 2 pairs of endings, and has a work of separation of 2.35 J/m² for this one", "NiO ends, before relaxing and in one cell of its face, in Ni₂O₂, Ni₂O₂ at 2.1 Å", "TiB₂ ends, before relaxing and in one cell of its face, in Ti, B at 0.5 Å, B at 0.9 Å, Ti at 1.4 Å", "the potential has no spin, and was given Mg in place of Ni"], "other_endings": ["in the same DFT with TiB₂ ending in B, B at 0.5 Å, Ti at 0.9 Å, B at 1.4 Å, which ranks 1.34 J/m² behind: electron barrier 2.48 eV, hole barrier 2.14 eV, dipole +1.24 eV and work of separation 1.77 J/m², with a bare work function of 5.17 eV for TiB₂ and B–O nearest across (its joined cell's furthest atom, of Ni, moved 0.22 Å)"], "bonding": "shortest distance across 1.92 Å (Ti–O, the film's atom first); contacts within 1.17 times their covalent radii and 0.7 Å of both atoms' shortest: Ti–O 5.8 per nm² at 1.92 Å, Ti–Ni 5.8 per nm² at 3.27 Å", "magnetism": ["bulk NiO is antiferromagnetic, with 1.6 µB on Ni, which came lowest from 3 collinear starts in VASP's r²SCAN before it was relaxed, by 170 meV for each magnetic atom; longer and non-collinear orders weren't tried, and the real crystal's may differ", "in our DFT code's spheres, which differ from VASP's, its magnetic atoms nearest the interface have 1.3 to 1.5 µB on Ni, against 1.6 µB on Ni at the bare face; inside the slab they have 1.6 µB on Ni", "NiO's cells are counted as magnetic ones, and its slab's moments needn't cancel", "with spins started as in the bulk, the joined cell has 0.7 µB, and its parts 0.0"], "moments_of_the_structures_atoms_bohr_magnetons": [1.56, 0.06, -1.56, -0.06, 1.58, -0.03, -1.58, 0.03, 1.56, -0.0, -1.57, 0.0, 1.57, -0.0, -1.57, 0.0, 1.57, 0.0, -1.57, 0.0, 1.57, -0.0, -1.57, -0.0, 1.57, -0.01, -1.56, -0.01, 1.55, 0.02, -1.58, 0.02, 1.49, -0.01, -1.3, 0.09, 0.0, 0.0, 0.01, 0.0, 0.0, 0.01, -0.0, 0.0, 0.01, -0.0, 0.0, 0.0, -0.0, 0.0, 0.01, -0.0, 0.0, 0.03, -0.01, 0.0, 0.05, 0.0, 0.0, 0.07], "structure": {"cell_A": [[2.936, 0.0, 0.0], [0.0, 5.862, 0.0], [0.0, 0.0, 43.2]], "symbols": "Ni O Ni O Ni O Ni O Ni O Ni O Ni O Ni O Ni O Ni O Ni O Ni O Ni O Ni O Ni O Ni O Ni O Ni O B B Ti B B Ti B B Ti B B Ti B B Ti B B Ti B B Ti B B Ti", "substrate_atoms": 36, "positions_from_the_learned_potential_A": [[2.93, 5.84, 6.98], [1.47, 1.44, 6.97], [2.93, 2.91, 6.99], [1.47, 4.37, 6.97], [1.47, 1.44, 9.08], [2.93, 2.91, 9.1], [1.47, 4.37, 9.08], [2.93, 5.84, 9.1], [2.94, 2.91, 11.19], [1.47, 4.37, 11.2], [2.94, 5.84, 11.18], [1.47, 1.44, 11.2], [1.47, 4.37, 13.29], [0.0, 5.84, 13.29], [1.47, 1.44, 13.29], [0.0, 2.91, 13.29], [0.0, 5.84, 15.37], [1.47, 1.45, 15.37], [0.0, 2.91, 15.37], [1.47, 4.38, 15.37], [1.47, 1.45, 17.44], [0.0, 2.92, 17.44], [1.47, 4.38, 17.44], [0.0, 5.85, 17.44], [0.0, 2.91, 19.55], [1.47, 4.38, 19.54], [0.0, 5.85, 19.55], [1.47, 1.45, 19.53], [1.47, 4.37, 21.63], [0.0, 0.01, 21.65], [1.47, 1.45, 21.66], [0.0, 2.89, 21.65], [0.0, 5.75, 23.81], [1.47, 1.44, 23.89], [0.0, 3.02, 23.89], [1.47, 4.38, 23.6], [1.47, 3.04, 36.23], [0.0, 2.26, 35.96], [0.0, 4.43, 35.49], [0.0, 0.82, 35.05], [1.47, 0.11, 34.59], [1.47, 2.3, 34.07], [1.47, 4.55, 33.63], [0.0, 3.83, 33.18], [0.0, 0.19, 32.72], [0.0, 2.41, 32.25], [1.47, 1.7, 31.79], [1.47, 3.92, 31.34], [1.47, 0.28, 30.87], [0.0, 5.43, 30.43], [0.0, 1.78, 29.95], [0.0, 4.02, 29.5], [1.47, 3.3, 29.06], [1.47, 5.53, 28.57], [1.47, 1.89, 28.12], [0.0, 1.16, 27.65], [0.0, 3.42, 27.22], [0.0, 5.61, 26.51], [1.47, 4.86, 26.29], [1.47, 1.36, 25.91]], "relaxed_positions_A": [[2.93, 5.84, 6.98], [1.47, 1.44, 6.97], [2.93, 2.91, 6.99], [1.47, 4.37, 6.97], [1.47, 1.44, 9.08], [2.93, 2.91, 9.1], [1.47, 4.37, 9.08], [2.93, 5.84, 9.1], [2.94, 2.91, 11.19], [1.47, 4.37, 11.2], [2.94, 5.84, 11.18], [1.47, 1.44, 11.2], [1.47, 4.37, 13.29], [0.0, 5.84, 13.29], [1.47, 1.44, 13.29], [0.0, 2.91, 13.29], [0.0, 5.84, 15.37], [1.47, 1.45, 15.37], [0.0, 2.91, 15.37], [1.47, 4.38, 15.37], [1.47, 1.45, 17.44], [0.0, 2.92, 17.44], [1.47, 4.38, 17.44], [0.0, 5.85, 17.44], [0.0, 2.91, 19.54], [1.47, 4.38, 19.53], [0.0, 5.84, 19.55], [1.47, 1.43, 19.54], [1.47, 4.36, 21.61], [0.0, -0.01, 21.68], [1.47, 1.45, 21.63], [0.0, 2.89, 21.6], [0.0, 5.71, 23.78], [1.47, 1.45, 23.75], [0.0, 2.94, 23.84], [1.47, 4.34, 23.6], [1.47, 3.07, 36.11], [0.0, 2.3, 35.84], [0.0, 4.46, 35.37], [0.0, 0.86, 34.93], [1.47, 0.15, 34.47], [1.47, 2.34, 33.96], [1.47, 4.59, 33.51], [0.0, 3.87, 33.06], [0.0, 0.23, 32.6], [0.0, 2.45, 32.13], [1.47, 1.74, 31.67], [1.47, 3.96, 31.22], [1.47, 0.32, 30.74], [0.0, 5.47, 30.29], [0.0, 1.83, 29.81], [0.0, 4.06, 29.36], [1.47, 3.34, 28.9], [1.47, 5.57, 28.44], [1.47, 1.92, 27.94], [0.0, 1.21, 27.46], [0.0, 3.45, 27.07], [0.0, 5.63, 26.38], [1.47, 4.88, 26.16], [1.47, 1.39, 25.67]], "largest_force_eV_per_A": 0.048}, "run_times": ["structure search with the learned potential PET-MAD and D3 (60 atoms): 175 s on 16 vCPUs (AMD EPYC).", "r²SCAN+rVV10 potentials and edges of a bulk crystal in our DFT code (4 atoms): 7 s on 16 vCPUs (AMD EPYC).", "HSE06 band edges of a bulk crystal in our DFT code (4 atoms): 9 s on 16 vCPUs (AMD EPYC).", "r²SCAN+rVV10 relaxation of a slab in our DFT code, 5 runs (24 to 60 atoms): 50 to 1,353 s each on 16 vCPUs (Intel Xeon).", "r²SCAN+rVV10 single point of a slab in our DFT code, 5 runs (24 to 60 atoms): 27 to 737 s each on 16 vCPUs (Intel Xeon)."]}